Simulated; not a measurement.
{"material": "Pnma MoO₃(100) on F-43m AlP(110)", "family": "junctions of semiconductors and insulators", "design": {"substrate": "AlP", "film": "MoO3", "fit": 1}, "method": "One abrupt interface between two stoichiometric slabs in vacuum, at 0 K, with the film strained to the substrate. Indices are on the axes of each space group's standard setting. Each crystal was relaxed beforehand in r²SCAN+rVV10 in VASP. The learned potential PET-MAD ranked its faces and endings, and with D3 chose the arrangement, and but for magnetic metals and some other magnets set the film's thinning and inner displacements and each slab's far face, which DFT holds as they are. r²SCAN+rVV10 in our DFT code (PAW, 480 eV, dipole correction) relaxed up to 6 Å on each side of the interface, and the same atoms of each slab alone, for up to three pairs of endings. The values are those of the pair with the highest work of separation less the cost of its two cuts, which is the potential's less what the bare slabs gain in DFT. Band edges are those of the unstrained bulk crystals in HSE06, plus any spin–orbit shift from r²SCAN in VASP, lined up by the atoms' potentials in each slab's middle, and followed to the interface along any field there.", "check_against_measurements": {"summary": "The valence offsets were compared with published measurements on 103 pairs, whatever face was measured, and the conduction offsets on 40, many of them derived from measured gaps. They were 0.91 and 0.93 eV off (root mean square). Half of the valence offsets were within 0.38 eV, but 19 missed by over 1 eV, and the worst by 3.9 eV. Sorted afterwards, those with a face that is said to be made neutral by a partly filled plane, or with a warning of a field, did no better than predicting no change, and those with a gap of over 6 eV were about 1.2 eV off. The work and the dipole are unchecked. About a fifth of the library was added after this comparison: most of its magnets, ordered alloys and semimetals, every crystal of over 24 atoms, and those with Pr, Nd or a noble gas.", "properties": {"valence offset": {"bar": "missed, with a mean error in a change of 0.92 eV, against a bar of 0.35 and 1.76 for predicting no change", "least_change_taken_as_resolved": "0.95 eV"}, "conduction offset": {"bar": "missed, with a mean error in a change of 0.70 eV, against a bar of 0.35 and 1.42 for predicting no change", "least_change_taken_as_resolved": "0.95 eV"}}}, "known_limit": "Our DFT code often warns that a k-mesh, which is shifted off Γ, lacks the crystal's symmetry. For 107 bulk crystals with that warning, the HSE06 gaps were within 0.1 eV of VASP's. Its effect on the slabs is untested.", "warnings": ["Nothing tests how far the two crystals would react in time, or whether this interface could be grown. Other faces, endings or oxygen contents can give very different values."], "caution": "Some of these results are doubtful; see the notes after them.", "substrate": {"formula": "AlP", "space_group": "F-43m", "lattice_lengths_A": [5.464, 5.464, 5.464], "face": "(110)", "cells_in_the_ending": 1, "outer_planes_before_relaxing": "AlP, AlP at 1.9 Å", "on_the_relaxed_bare_face": "each element's outermost atom lies at a depth of 0.0 Å for P and 0.6 Å for Al", "hse06_gap_eV": 2.27, "r2scan_rvv10_gap_without_spin_orbit_coupling_eV": 1.86, "spin_orbit_coupling_included": false, "bare_ionisation_energy_eV": 6.29, "bare_electron_affinity_eV": 4.02}, "film": {"formula": "MoO3", "space_group": "Pnma", "lattice_lengths_A": [13.616, 3.687, 3.901], "face": "(100)", "cells_in_the_ending": 1, "outer_planes_before_relaxing": "O, MoO at 1.8 Å, O at 2.2 Å", "on_the_relaxed_bare_face": "each element's outermost atom lies at a depth of 0.0 Å for O and 1.7 Å for Mo", "note": "The lattice lengths are the unstrained crystal's, and the bare levels the strained film's.", "hse06_gap_eV": 3.2, "r2scan_rvv10_gap_without_spin_orbit_coupling_eV": 2.25, "spin_orbit_coupling_included": true, "bare_ionisation_energy_eV": 9.52, "bare_electron_affinity_eV": 6.31}, "fit": "3 cells of MoO₃(100) on 2 of AlP(110), with [001] along [1-10], in 42.2 Å² and 112 atoms; the film is strained by −1.0% and −1.2% in the plane and +1.7% along its normal", "values": {"valence_offset_eV": -2.02, "conduction_offset_eV": -1.09, "work_of_separation_J_per_m2": 1.0, "shortest_distance_across_A": 1.67, "interface_dipole_eV": 1.21, "alignment": "staggered (type II), with the lower conduction edge in MoO₃ and the higher valence edge in AlP"}, "standard_errors": {}, "definitions": {"valence_offset_eV": "The film's valence edge less the substrate's.", "conduction_offset_eV": "The film's conduction edge less the substrate's.", "work_of_separation_J_per_m2": "The energy to part the interface into two relaxed slabs, with the film still strained.", "shortest_distance_across_A": "The shortest distance between an atom of the substrate and one of the film.", "interface_dipole_eV": "How far joining raises the film's levels against the substrate's, from where a common vacuum level puts them."}, "search": ["the learned potential PET-MAD, with D3's dispersion, relaxed 32 placings, and has a work of separation of 0.95 J/m² for this one", "AlP ends, before relaxing and in one cell of its face, in AlP, AlP at 1.9 Å", "MoO₃ ends, before relaxing and in one cell of its face, in O, MoO at 1.8 Å, O at 2.2 Å"], "other_endings": [], "bonding": "shortest distance across 1.67 Å (O–P, the film's atom first); contacts within 1.17 times their covalent radii and 0.7 Å of both atoms' shortest: O–P 2.4 per nm² at 1.67 Å, O–Al 4.7 per nm² at 1.78–1.82 Å", "structure": {"cell_A": [[3.863, 0.0, 0.0], [0.0, 10.927, 0.0], [0.0, 0.0, 53.76]], "symbols": "Al P Al P Al P Al P Al P Al P Al P Al P Al P Al P Al P Al P Al P Al P Al P Al P Al P Al P Al P Al P O Mo O O O O Mo O O Mo O O O O Mo O O Mo O O O O Mo O O Mo O O O O Mo O O Mo O O O O Mo O O Mo O O O O Mo O O Mo O O O O Mo O O Mo O O O O Mo O O Mo O O O O Mo O", "substrate_atoms": 40, "positions_from_the_learned_potential_A": [[1.93, 2.33, 7.96], [3.86, 1.22, 7.35], [3.86, 0.0, 9.37], [1.93, 4.1, 9.47], [1.93, 2.72, 11.4], [0.0, 1.34, 11.36], [0.0, 0.0, 13.31], [1.93, 4.1, 13.31], [1.93, 2.73, 15.24], [0.0, 1.37, 15.24], [0.0, 0.0, 17.17], [1.93, 4.1, 17.17], [1.93, 2.73, 19.11], [0.0, 1.37, 19.11], [0.02, 0.03, 21.06], [1.91, 4.05, 21.08], [1.93, 2.67, 23.04], [3.85, 1.33, 23.07], [3.69, 10.55, 24.76], [2.08, 4.3, 24.86], [1.93, 7.79, 7.96], [3.86, 6.69, 7.35], [3.86, 5.47, 9.37], [1.93, 9.56, 9.47], [1.93, 8.18, 11.4], [0.0, 6.81, 11.36], [0.0, 5.46, 13.31], [1.93, 9.56, 13.31], [1.93, 8.2, 15.24], [0.0, 6.83, 15.24], [0.0, 5.46, 17.17], [1.93, 9.56, 17.17], [1.93, 8.2, 19.11], [0.0, 6.83, 19.11], [3.85, 5.41, 21.01], [1.95, 9.61, 20.99], [1.93, 8.24, 22.91], [0.02, 6.88, 22.81], [0.08, 5.76, 24.83], [1.76, 9.28, 24.92], [3.3, 9.19, 46.41], [3.45, 9.19, 44.75], [1.32, 9.19, 44.52], [3.16, 0.09, 44.19], [3.2, 9.19, 42.33], [1.18, 0.09, 42.03], [2.91, 0.09, 41.78], [3.05, 0.09, 40.12], [1.12, 9.2, 39.47], [0.98, 9.19, 37.81], [3.11, 9.16, 37.57], [1.27, 0.07, 37.25], [1.24, 9.18, 35.41], [3.26, 0.1, 35.09], [1.53, 0.06, 34.85], [1.39, 0.04, 33.19], [3.32, 9.15, 32.56], [3.48, 9.13, 30.91], [1.37, 9.13, 30.64], [3.25, 10.92, 30.23], [3.31, 9.13, 28.18], [1.3, 0.05, 28.16], [3.04, 0.07, 28.04], [3.36, 0.47, 26.34], [3.3, 1.91, 46.41], [3.45, 1.91, 44.75], [1.32, 1.91, 44.52], [3.16, 3.73, 44.19], [3.2, 1.91, 42.33], [1.18, 3.73, 42.03], [2.91, 3.73, 41.78], [3.05, 3.73, 40.12], [1.12, 1.91, 39.47], [0.98, 1.9, 37.81], [3.11, 1.87, 37.57], [1.27, 3.71, 37.25], [1.24, 1.9, 35.41], [3.26, 3.74, 35.09], [1.53, 3.7, 34.85], [1.39, 3.68, 33.19], [3.32, 1.86, 32.56], [3.46, 1.85, 30.91], [1.35, 1.83, 30.67], [3.16, 3.69, 30.3], [3.21, 1.89, 28.61], [1.07, 3.68, 28.17], [2.82, 3.68, 28.15], [2.75, 3.7, 26.25], [3.3, 5.55, 46.41], [3.45, 5.55, 44.75], [1.32, 5.55, 44.52], [3.16, 7.37, 44.19], [3.2, 5.55, 42.33], [1.18, 7.37, 42.03], [2.91, 7.37, 41.78], [3.05, 7.38, 40.12], [1.12, 5.55, 39.47], [0.98, 5.54, 37.81], [3.11, 5.52, 37.57], [1.27, 7.36, 37.25], [1.24, 5.54, 35.41], [3.26, 7.39, 35.09], [1.53, 7.34, 34.85], [1.39, 7.32, 33.19], [3.32, 5.5, 32.56], [3.46, 5.52, 30.9], [1.35, 5.54, 30.66], [3.25, 7.36, 30.17], [3.21, 5.47, 28.59], [1.35, 7.3, 28.01], [3.12, 7.27, 27.92], [3.42, 6.73, 26.23]], "relaxed_positions_A": [[1.93, 2.33, 7.96], [3.86, 1.22, 7.35], [3.86, 0.0, 9.37], [1.93, 4.1, 9.47], [1.93, 2.72, 11.4], [0.0, 1.34, 11.36], [0.0, 0.0, 13.31], [1.93, 4.1, 13.31], [1.93, 2.73, 15.24], [0.0, 1.37, 15.24], [0.0, 0.0, 17.17], [1.93, 4.1, 17.17], [1.93, 2.73, 19.11], [0.0, 1.37, 19.11], [0.01, 0.05, 21.07], [1.91, 4.05, 21.08], [1.93, 2.7, 23.06], [3.85, 1.35, 23.1], [3.67, 10.55, 24.77], [2.1, 4.33, 24.91], [1.93, 7.79, 7.96], [3.86, 6.69, 7.35], [3.86, 5.47, 9.37], [1.93, 9.56, 9.47], [1.93, 8.18, 11.4], [0.0, 6.81, 11.36], [0.0, 5.46, 13.31], [1.93, 9.56, 13.31], [1.93, 8.2, 15.24], [0.0, 6.83, 15.24], [0.0, 5.46, 17.17], [1.93, 9.56, 17.17], [1.93, 8.2, 19.11], [0.0, 6.83, 19.11], [3.84, 5.41, 21.01], [1.95, 9.62, 20.99], [1.92, 8.25, 22.91], [0.02, 6.88, 22.83], [0.09, 5.82, 24.89], [1.74, 9.26, 24.95], [3.29, 9.17, 46.48], [3.44, 9.16, 44.83], [1.31, 9.17, 44.59], [3.15, 0.06, 44.26], [3.19, 9.17, 42.4], [1.17, 0.06, 42.1], [2.9, 0.06, 41.85], [3.04, 0.06, 40.19], [1.11, 9.17, 39.55], [0.97, 9.16, 37.88], [3.1, 9.13, 37.65], [1.27, 0.04, 37.32], [1.23, 9.15, 35.48], [3.26, 0.07, 35.17], [1.53, 0.03, 34.93], [1.39, 0.01, 33.26], [3.32, 9.12, 32.63], [3.45, 9.11, 30.97], [1.38, 9.1, 30.74], [3.28, 10.9, 30.3], [3.29, 9.11, 28.32], [1.34, 0.03, 28.19], [3.14, 0.06, 28.08], [3.37, 0.42, 26.38], [3.29, 1.88, 46.48], [3.44, 1.88, 44.83], [1.31, 1.88, 44.59], [3.15, 3.7, 44.26], [3.19, 1.88, 42.4], [1.17, 3.7, 42.1], [2.9, 3.71, 41.85], [3.04, 3.71, 40.19], [1.11, 1.89, 39.55], [0.97, 1.87, 37.88], [3.1, 1.85, 37.65], [1.27, 3.69, 37.32], [1.23, 1.87, 35.48], [3.26, 3.72, 35.17], [1.53, 3.67, 34.93], [1.39, 3.65, 33.26], [3.32, 1.83, 32.63], [3.41, 1.83, 30.97], [1.34, 1.82, 30.75], [3.2, 3.67, 30.36], [3.18, 1.88, 28.67], [1.11, 3.67, 28.13], [2.92, 3.65, 28.14], [2.81, 3.65, 26.26], [3.29, 5.52, 46.48], [3.44, 5.52, 44.83], [1.31, 5.53, 44.59], [3.15, 7.35, 44.26], [3.19, 5.53, 42.4], [1.17, 7.35, 42.1], [2.9, 7.35, 41.85], [3.04, 7.35, 40.19], [1.11, 5.53, 39.55], [0.97, 5.52, 37.88], [3.1, 5.49, 37.65], [1.27, 7.33, 37.32], [1.23, 5.51, 35.48], [3.26, 7.36, 35.17], [1.53, 7.32, 34.93], [1.39, 7.3, 33.26], [3.32, 5.48, 32.63], [3.42, 5.49, 30.97], [1.35, 5.52, 30.75], [3.27, 7.33, 30.23], [3.18, 5.44, 28.66], [1.37, 7.27, 28.08], [3.17, 7.25, 28.02], [3.44, 6.78, 26.31]], "largest_force_eV_per_A": 0.097}, "notes_on_the_results": {"warnings": ["The joined cell has next to no gap in r²SCAN, so the offsets depend on how the states there are filled."]}, "run_times": ["structure search with the learned potential PET-MAD and D3 (112 atoms): 237 s on 16 vCPUs (AMD EPYC).", "r²SCAN+rVV10 potentials and edges of a bulk crystal in our DFT code, 2 runs (2 to 16 atoms): 6 to 12 s each on 16 vCPUs (AMD EPYC).", "HSE06 band edges of a bulk crystal in our DFT code, 2 runs (2 to 16 atoms): 4 to 13 s each on 16 vCPUs (AMD EPYC, Intel Xeon).", "r²SCAN+rVV10 relaxation of a slab in our DFT code, 3 runs (40 to 112 atoms): 36 to 614 s each on 16 vCPUs (Intel Xeon).", "r²SCAN+rVV10 single point of a slab in our DFT code, 3 runs (40 to 112 atoms): 10 to 112 s each on 16 vCPUs (AMD EPYC, Intel Xeon)."]}